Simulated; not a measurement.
{"formula": "Ca2Nb2O7", "space_group": "Cmc2_1", "property": "infrared spectrum", "method": {"name": "r²SCAN, from the harmonic vibrations at Γ and the Born charges", "program": "dft", "known_error": "In our tests of r²SCAN on 200 measured infrared and Raman lines of 41 crystals, half of the frequencies were within 1.6% and nine in ten within 7%, soft ones worst, but no intensity was compared with a measurement."}, "notes": ["By symmetry, the optical modes are 11A2, seen in Raman spectra alone; and 21A1 + 10B1 + 21B2, seen in both Raman and infrared spectra.", "Only a few kinds of bond are examined in naming a mode's motion, so it may also stretch others.", "The lines are at their harmonic, transverse frequencies. Stability away from Γ wasn't calculated. Intensities are areas, averaged over directions and for a mole of the formula as it's written. A relative one has the largest as 100, and is null where symmetry forbids the line. Brackets give the direction of the field that is absorbed. Only the main shares of the kinetic energy are given.", "The remaining notes are on the crystal's structure and ground state.", "In a wide-gap oxide of Ti, V, Nb, Ta, Mo or W, the gap in r²SCAN is typically 0 to 15% below the measured edge of absorption, by our tests."], "caution": "Some of these results are doubtful; see the notes after them.", "values": {"infrared_active_lines": 52, "strongest_line_cm-1": 224, "its_intensity_km_per_mol": 2163, "total_intensity_km_per_mol": 15372, "highest_polar_longitudinal_frequency_cm-1": 900, "lines": [{"frequency_cm-1": 56, "symmetry": "B2 (∥ b)", "relative_intensity": 6, "raman_active": true, "kinetic_energy": "Nb 49%, O 32%, Ca 19%"}, {"frequency_cm-1": 77, "symmetry": "A2", "relative_intensity": null, "raman_active": true, "kinetic_energy": "Nb 80%"}, {"frequency_cm-1": 79, "symmetry": "A1 (∥ c)", "relative_intensity": 4, "raman_active": true, "kinetic_energy": "Ca 44%, O 30%, Nb 26%"}, {"frequency_cm-1": 84, "symmetry": "B1 (∥ a)", "relative_intensity": 3, "raman_active": true, "kinetic_energy": "Nb 67%, Ca 18%, O 15%"}, {"frequency_cm-1": 92, "symmetry": "B2 (∥ b)", "relative_intensity": 8, "raman_active": true, "kinetic_energy": "Ca 61%, Nb 23%, O 16%"}, {"frequency_cm-1": 104, "symmetry": "A1 (∥ c)", "relative_intensity": 4, "raman_active": true, "kinetic_energy": "Ca 57%, Nb 29%"}, {"frequency_cm-1": 112, "symmetry": "A2", "relative_intensity": null, "raman_active": true, "kinetic_energy": "Nb 83%"}, {"frequency_cm-1": 123, "symmetry": "A1 (∥ c)", "relative_intensity": 1, "raman_active": true, "kinetic_energy": "Ca 66%, Nb 18%, O 16%"}, {"frequency_cm-1": 132, "symmetry": "B1 (∥ a)", "relative_intensity": 6, "raman_active": true, "kinetic_energy": "Ca 55%, Nb 36%"}, {"frequency_cm-1": 139, "symmetry": "B2 (∥ b)", "relative_intensity": 5, "raman_active": true, "kinetic_energy": "Nb 42%, Ca 29%, O 29%"}, {"frequency_cm-1": 143, "symmetry": "A1 (∥ c)", "relative_intensity": 0, "raman_active": true, "kinetic_energy": "O 47%, Nb 44%"}, {"frequency_cm-1": 150, "symmetry": "A2", "relative_intensity": null, "raman_active": true, "kinetic_energy": "Ca 70%, O 25%"}, {"frequency_cm-1": 154, "symmetry": "A1 (∥ c)", "relative_intensity": 15, "raman_active": true, "kinetic_energy": "Ca 50%, O 32%, Nb 19%"}, {"frequency_cm-1": 162, "symmetry": "B2 (∥ b)", "relative_intensity": 1, "raman_active": true, "kinetic_energy": "Ca 68%, O 30%"}, {"frequency_cm-1": 169, "symmetry": "A2", "relative_intensity": null, "raman_active": true, "kinetic_energy": "Ca 89%"}, {"frequency_cm-1": 176, "symmetry": "B1 (∥ a)", "relative_intensity": 4, "raman_active": true, "kinetic_energy": "Ca 71%, O 20%"}, {"frequency_cm-1": 177, "symmetry": "B2 (∥ b)", "relative_intensity": 2, "raman_active": true, "kinetic_energy": "Ca 70%, O 19%"}, {"frequency_cm-1": 186, "symmetry": "B2 (∥ b)", "relative_intensity": 19, "raman_active": true, "kinetic_energy": "O 41%, Nb 34%, Ca 24%"}, {"frequency_cm-1": 188, "symmetry": "A1 (∥ c)", "relative_intensity": 7, "raman_active": true, "kinetic_energy": "O 42%, Ca 33%, Nb 25%"}, {"frequency_cm-1": 193, "symmetry": "A1 (∥ c)", "relative_intensity": 21, "raman_active": true, "kinetic_energy": "O 46%, Ca 42%"}, {"frequency_cm-1": 211, "symmetry": "B2 (∥ b)", "relative_intensity": 1, "raman_active": true, "kinetic_energy": "O 52%, Ca 34%"}, {"frequency_cm-1": 214, "symmetry": "A1 (∥ c)", "relative_intensity": 2, "raman_active": true, "kinetic_energy": "O 75%, Nb 16%"}, {"frequency_cm-1": 224, "symmetry": "B1 (∥ a)", "relative_intensity": 100, "raman_active": true, "kinetic_energy": "O 69%, Nb 27%"}, {"frequency_cm-1": 226, "symmetry": "A2", "relative_intensity": null, "raman_active": true, "kinetic_energy": "O 78%, Nb 19%"}, {"frequency_cm-1": 235, "symmetry": "B1 (∥ a)", "relative_intensity": 46, "raman_active": true, "kinetic_energy": "O 89%"}, {"frequency_cm-1": 238, "symmetry": "B2 (∥ b)", "relative_intensity": 0, "raman_active": true, "kinetic_energy": "O 84%"}, {"frequency_cm-1": 256, "symmetry": "A2", "relative_intensity": null, "raman_active": true, "kinetic_energy": "O 93%"}, {"frequency_cm-1": 257, "symmetry": "B2 (∥ b)", "relative_intensity": 0, "raman_active": true, "kinetic_energy": "O 78%"}, {"frequency_cm-1": 257, "symmetry": "A1 (∥ c)", "relative_intensity": 0, "raman_active": true, "kinetic_energy": "O 62%, Ca 35%"}, {"frequency_cm-1": 278, "symmetry": "B1 (∥ a)", "relative_intensity": 11, "raman_active": true, "kinetic_energy": "O 86%"}, {"frequency_cm-1": 292, "symmetry": "A2", "relative_intensity": null, "raman_active": true, "kinetic_energy": "O 85%"}, {"frequency_cm-1": 294, "symmetry": "A1 (∥ c)", "relative_intensity": 15, "raman_active": true, "kinetic_energy": "O 73%, Nb 19%"}, {"frequency_cm-1": 302, "symmetry": "A1 (∥ c)", "relative_intensity": 12, "raman_active": true, "kinetic_energy": "O 81%"}, {"frequency_cm-1": 306, "symmetry": "B2 (∥ b)", "relative_intensity": 5, "raman_active": true, "kinetic_energy": "O 65%, Nb 21%"}, {"frequency_cm-1": 311, "symmetry": "B2 (∥ b)", "relative_intensity": 0, "raman_active": true, "kinetic_energy": "O 82%"}, {"frequency_cm-1": 315, "symmetry": "B1 (∥ a)", "relative_intensity": 13, "raman_active": true, "kinetic_energy": "O 90%"}, {"frequency_cm-1": 321, "symmetry": "A2", "relative_intensity": null, "raman_active": true, "kinetic_energy": "O 97%"}, {"frequency_cm-1": 332, "symmetry": "A1 (∥ c)", "relative_intensity": 4, "raman_active": true, "kinetic_energy": "O 84%"}, {"frequency_cm-1": 345, "symmetry": "A1 (∥ c)", "relative_intensity": 17, "raman_active": true, "kinetic_energy": "O 81%, Nb 15%"}, {"frequency_cm-1": 361, "symmetry": "B2 (∥ b)", "relative_intensity": 38, "raman_active": true, "kinetic_energy": "O 66%, Nb 29%"}, {"frequency_cm-1": 369, "symmetry": "A2", "relative_intensity": null, "raman_active": true, "kinetic_energy": "O 97%"}, {"frequency_cm-1": 373, "symmetry": "B1 (∥ a)", "relative_intensity": 3, "raman_active": true, "kinetic_energy": "O 95%"}, {"frequency_cm-1": 383, "symmetry": "A1 (∥ c)", "relative_intensity": 0, "raman_active": true, "kinetic_energy": "O 61%, Nb 30%"}, {"frequency_cm-1": 385, "symmetry": "B2 (∥ b)", "relative_intensity": 12, "raman_active": true, "kinetic_energy": "O 80%"}, {"frequency_cm-1": 412, "symmetry": "B2 (∥ b)", "relative_intensity": 4, "raman_active": true, "kinetic_energy": "O 62%, Nb 30%"}, {"frequency_cm-1": 425, "symmetry": "A1 (∥ c)", "relative_intensity": 5, "raman_active": true, "kinetic_energy": "O 95%"}, {"frequency_cm-1": 440, "symmetry": "B2 (∥ b)", "relative_intensity": 7, "raman_active": true, "kinetic_energy": "O 91%"}, {"frequency_cm-1": 456, "symmetry": "A1 (∥ c)", "relative_intensity": 8, "raman_active": true, "kinetic_energy": "O 83%, Nb 16%"}, {"frequency_cm-1": 477, "symmetry": "B2 (∥ b)", "relative_intensity": 0, "raman_active": true, "kinetic_energy": "O 89%"}, {"frequency_cm-1": 550, "symmetry": "B2 (∥ b)", "relative_intensity": 39, "raman_active": true, "kinetic_energy": "O 95%", "motion": "stretches Nb–O"}, {"frequency_cm-1": 553, "symmetry": "A2", "relative_intensity": null, "raman_active": true, "kinetic_energy": "O 99%", "motion": "stretches Nb–O"}, {"frequency_cm-1": 554, "symmetry": "B1 (∥ a)", "relative_intensity": 40, "raman_active": true, "kinetic_energy": "O 99%", "motion": "stretches Nb–O"}, {"frequency_cm-1": 589, "symmetry": "A1 (∥ c)", "relative_intensity": 91, "raman_active": true, "kinetic_energy": "O 91%", "motion": "stretches Nb–O"}, {"frequency_cm-1": 589, "symmetry": "A2", "relative_intensity": null, "raman_active": true, "kinetic_energy": "O 98%", "motion": "stretches Nb–O"}, {"frequency_cm-1": 614, "symmetry": "B1 (∥ a)", "relative_intensity": 67, "raman_active": true, "kinetic_energy": "O 98%", "motion": "stretches Nb–O"}, {"frequency_cm-1": 633, "symmetry": "A1 (∥ c)", "relative_intensity": 0, "raman_active": true, "kinetic_energy": "O 89%", "motion": "stretches Nb–O"}, {"frequency_cm-1": 651, "symmetry": "A1 (∥ c)", "relative_intensity": 6, "raman_active": true, "kinetic_energy": "O 92%", "motion": "stretches Nb–O"}, {"frequency_cm-1": 690, "symmetry": "B2 (∥ b)", "relative_intensity": 15, "raman_active": true, "kinetic_energy": "O 89%", "motion": "stretches Nb–O"}, {"frequency_cm-1": 705, "symmetry": "B2 (∥ b)", "relative_intensity": 20, "raman_active": true, "kinetic_energy": "O 87%", "motion": "stretches Nb–O"}, {"frequency_cm-1": 805, "symmetry": "B2 (∥ b)", "relative_intensity": 8, "raman_active": true, "kinetic_energy": "O 92%", "motion": "stretches Nb–O"}, {"frequency_cm-1": 833, "symmetry": "A1 (∥ c)", "relative_intensity": 5, "raman_active": true, "kinetic_energy": "O 89%", "motion": "stretches Nb–O"}, {"frequency_cm-1": 874, "symmetry": "B2 (∥ b)", "relative_intensity": 4, "raman_active": true, "kinetic_energy": "O 92%", "motion": "stretches Nb–O"}, {"frequency_cm-1": 887, "symmetry": "A1 (∥ c)", "relative_intensity": 4, "raman_active": true, "kinetic_energy": "O 89%", "motion": "stretches Nb–O"}]}, "structure": {"cell": {"a": 3.879, "b": 26.363, "c": 5.594}, "sites": [["Ca", "4a", 0, 0.0505, 0], ["Ca", "4a", 0, 0.2127, 0.4448], ["Nb", "4a", 0, 0.3388, 0.4875], ["Nb", "4a", 0, 0.4415, 0.0109], ["O", "4a", 0, 0.0452, 0.5534], ["O", "4a", 0, 0.1485, 0.0271], ["O", "4a", 0, 0.2829, 0.6988], ["O", "4a", 0, 0.3007, 0.2139], ["O", "4a", 0, 0.3839, 0.8358], ["O", "4a", 0, 0.4111, 0.339], ["O", "4a", 0, 0.4858, 0.735]], "relaxed_in": "r²SCAN", "starting_structure": "a guess, made by putting other elements into another crystal's structure, and relaxing or resizing it with learned potentials"}, "ground_state": {"method": "r²SCAN", "program": "dft", "energy_above_hull_meV_per_atom": 22, "magnetic_order": "none"}, "notes_on_the_results": {"notes": ["The second strongest line, at 589 cm⁻¹, is 91% as strong as the strongest, so a small error could make them change places.", "The Born charges, as means over directions and each element's atoms, are 2.57 for Ca, 6.54 for Nb and −2.60 for O. A line's dipole needn't follow from the mean Born charges, since their principal values run from 2.06 to 3.00 for Ca and from −5.92 to −1.20 for O.", "The remaining notes are on the crystal's structure and ground state.", "The crystal lies 22 meV per atom above another structure of this formula, in space group Pna2_1."]}, "run_times": {"this_property": ["r²SCAN DFPT Γ-point phonons, permittivity and Born charges with their ground state (22 atoms, 40 k-points, further k-points of its own for the field's response): 76 s on 16 vCPUs (AMD EPYC).", "r²SCAN DFPT Γ-point phonons with their ground state (22 atoms, 160 k-points): 2.4 min on 16 vCPUs (AMD EPYC).", "Together these used 59 vCPU-minutes."]}}